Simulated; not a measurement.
{"formula": "LiSc(IO3)4", "space_group": "P-1", "property": "Bader charges", "method": {"name": "r²SCAN+rVV10, with Bader's analysis of the density", "program": "our DFT code", "known_error": "In our tests on over 100 crystals, our DFT code's and VASP's mean charges of an element differed by 0.01 e in the median, and by about 0.3 e at most, in perchlorates, where our DFT code's match a calculation with all the electrons."}, "notes": ["Sites are numbered by element in the order of the structure's list, and are given only where an element's atoms differ by 0.05 e or more.", "A Bader charge is not an oxidation state: in a salt it's usually smaller, and in an alloy it also counts how the atoms share the space.", "Our own script averages the atoms' charges, and gives any maximum of the density on a bond between two like atoms of a non-metal or metalloid to those atoms.", "The values leave out spin–orbit coupling.", "The remaining notes are on the crystal's structure and ground state.", "The gap in r²SCAN+rVV10 is typically 20 to 30% too narrow, by our tests."], "values": {"mean_charges_e": {"Li": 0.92, "Sc": 2.17, "I": 2.74, "O": -1.17}, "charges_of_unlike_sites_e": {"I1": 2.71, "I2": 2.77, "O1": -1.2, "O2": -1.15, "O3": -1.19, "O4": -1.13, "O5": -1.2, "O6": -1.15}, "mean_basin_volumes_Å3": {"Li": 3.2, "Sc": 8.3, "I": 16.1, "O": 15.6}}, "structure": {"cell": {"a": 4.843, "b": 6.398, "c": 8.513, "alpha": 86.02, "beta": 89.92, "gamma": 88.47}, "sites": [["Li", "1a", 0, 0, 0], ["Sc", "1c", 0, 0.5, 0], ["I", "2i", 0.0124, 0.797, 0.6578], ["I", "2i", 0.4911, 0.7229, 0.2607], ["O", "2i", 0.1393, 0.7592, 0.863], ["O", "2i", 0.2036, 0.035, 0.6059], ["O", "2i", 0.2478, 0.2751, 0.8937], ["O", "2i", 0.2471, 0.6126, 0.572], ["O", "2i", 0.2805, 0.5174, 0.1841], ["O", "2i", 0.2857, 0.9453, 0.1839]], "relaxed_in": "r²SCAN+rVV10", "starting_structure": "a guess, made by putting other elements into another crystal's structure, and relaxing or resizing it with learned potentials"}, "ground_state": {"method": "r²SCAN+rVV10", "program": "our DFT code", "energy_above_hull_meV_per_atom": 3, "magnetic_order": "none"}, "run_times": {"this_property": ["Our DFT code, r²SCAN+rVV10 single point with Bader charges (18 atoms, 144 k-points): 19 s on 16 vCPUs (Intel Xeon)."]}}